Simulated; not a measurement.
{"formula": "Ti2S3", "space_group": "Cc", "property": "a calculation that gave no result", "of": {"calculation": "a search for hops corrected by DFT", "settings": {"ion": "S", "by": "interstitial", "directions": 1}}, "method": {"name": "a search for hops corrected by DFT, for the crystal as relaxed in r²SCAN", "program": "UPET 0.3.1, and the DFT code"}, "caution": "Some of these results are doubtful; see the notes after them.", "structure": {"cell": {"a": 10.3, "b": 5.943, "c": 11.954, "beta": 106.57}, "sites": [["Ti", "4a", 0, 0.0774, 0], ["Ti", "4a", 0.078, 0.4162, 0.2339], ["Ti", "4a", 0.1705, 0.4135, 0.5032], ["Ti", "4a", 0.3281, 0.0878, 0.9998], ["S", "4a", 0.0397, 0.2444, 0.6262], ["S", "4a", 0.1233, 0.0873, 0.373], ["S", "4a", 0.2108, 0.2455, 0.1268], ["S", "4a", 0.2883, 0.4178, 0.873], ["S", "4a", 0.3728, 0.251, 0.6262], ["S", "4a", 0.4608, 0.081, 0.3779]], "relaxed_in": "r²SCAN", "starting_structure": "a guess, made by putting other elements into another crystal's structure, and relaxing or resizing it with learned potentials"}, "ground_state": {"method": "r²SCAN", "program": "dft", "energy_above_hull_meV_per_atom": 0, "magnetic_order": "antiferromagnetic", "kind_of_order_is_decided_in_this_method": false}, "notes_on_the_results": {"notes": ["Those differ slightly, which adds to the error of any difference between the runs, and can by itself fail a check.", "No barrier is given for interstitial S, since one candidate hop's saddle wasn't reached or wasn't sought, and the learned potential's rough energy halfway along it, 0.48 eV in this supercell, leaves open that this hop gives a lower path, once 0.21 eV is allowed for that energy's error. The search ran in the learned potential PET-OMat, in a supercell of 60 atoms that repeats every 10.3 Å, with the crystal's lattice held. The interstitial is neutral, since the crystal is a metal. As the potential relaxes it in this supercell, without DFT, the interstitial can rest in several forms. Form A is a pair of S atoms 2.09 Å apart that share one S5 site. Form B, which is 0.03 eV higher, is a pair of S atoms 2.09 Å apart that share one S1 site. Form C, which is 0.14 eV higher, is at (0.85, 0.07, 0.82), with 2 Ti at 2.41 to 2.58 Å and 1 S at 2.03 Å. Form D, which is 0.16 eV higher, is a pair of S atoms 2.03 Å apart that share one S5 site. Form E, which is 0.16 eV higher, is at (0.73, 0.27, 0.29), with 2 Ti at 2.45 Å and 1 S at 2.03 Å. Form F, which is 0.17 eV higher, is at (0.99, 0.04, 0.29), with 2 Ti at 2.44 Å and 1 S at 2.04 Å. Form G, which is 0.19 eV higher, is a pair of S atoms 2.03 Å apart that share one S3 site. Form H, which is 0.19 eV higher, is a pair of S atoms 2.04 Å apart that share one S1 site. In r²SCAN, form A is the lowest, and form B is 0.04 eV higher, form D is 0.28 eV higher, form E is 0.32 eV higher, form G is 0.34 eV higher, form C is 0.34 eV higher, form F is 0.34 eV higher and form H is 0.36 eV higher. Energies are counted from the interstitial's lowest form, and the potential's values, in the same supercell, are in brackets. Those values, all of the potential's other figures below and the lengths of the hops come from structures that the potential relaxed and DFT didn't. The interstitial's hops calculated in r²SCAN are one from form C to form G, in which 2 atoms move together, by 1.36 and 0.78 Å, with its saddle at 0.44 eV (0.33); one from form E to form C, in which 2 atoms move together, by 1.47 and 1.38 Å, at 0.47 eV (0.21); one from form E to form H, in which 2 atoms move together, by 1.09 and 0.78 Å, at 0.48 eV (0.32); one from form B to form E, in which 2 atoms move together, by 1.52 and 1.13 Å, at 0.51 eV (0.43); one from form E to form F, of 2.95 Å in the ab plane, at 0.54 eV (0.48); one from form E to form G, in which 2 atoms move together, by 2.63 and 0.78 Å, at 0.54 eV (0.49); one from form F to form H, in which 2 atoms move, but not in step, by 2.79 and 0.78 Å, at 0.56 eV (0.41); one from form C to form F, of 1.65 Å, at 0.64 eV (0.36); one from form B to form C, in which 2 atoms move, but not in step, by 2.53 and 1.16 Å, at 0.65 eV (0.53); one from form E to form F, in which 2 atoms move together, by 2.53 and 1.49 Å, at 0.67 eV (0.35). The potential's own energies, on structures that it relaxed and DFT didn't, give 0.36 eV in this supercell. Taken as they stand, DFT's give a path along ⟨110⟩ at 0.56 eV. That figure is at best an upper limit, and doesn't count as a value. In the supercell the potential has 0.36 eV for the saddle that limits its own easiest path, and on the same structures, with no atom moved, a second potential, MACE-MPA-0, has 0.66 eV.", "The remaining notes are on the crystal's structure and ground state.", "The magnetic order is undecided, since the lowest states are too close to rank with confidence. DFT often gives a metal weak moments that the real one lacks, so this one's may not be real."]}, "run_times": {"this_calculation": ["The learned potential PET-OMat, relaxations and nudged elastic bands for an interstitial's hops, then single points of the smaller cell in MACE-MPA-0 (61 atoms, at least 23 paths, minima and saddles relaxed again with 301 atoms): 78 min on 16 vCPUs (Intel Xeon).", "The learned potential PET-OMat, finite-difference Hessian to precondition DFT's steps, 18 runs (61 atoms): 28 to 51 s each on 4 vCPUs (AMD EPYC), summing to 12 min.", "r²SCAN single point, 46 runs (61 atoms, 48 k-points, spin-polarised): 89 s to 13 min each on 16 vCPUs, summing to 4.6 h.", "r²SCAN single point, with its SCF unconverged (61 atoms, 48 k-points, spin-polarised): 85 min on 16 vCPUs (Intel Xeon).", "r²SCAN single point (61 atoms, 48 k-points, spin-polarised): 20 min on 32 vCPUs (AMD EPYC).", "r²SCAN single point (61 atoms, 48 k-points, spin-polarised): 35 min on 16 vCPUs (Intel Xeon).", "Together these used 138 vCPU-hours."]}}